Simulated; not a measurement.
{"formula": "Fr2NaAs", "space_group": "P6_3/mmc", "property": "orbital make-up of the electronic states", "method": {"name": "r²SCAN+rVV10, with Löwdin's projections of the states", "program": "our DFT code", "known_error": "In our tests on 61 crystals, our DFT code and VASP agreed within 0.05 eV on a centre and 1 point on a share nine times in ten, but another choice of orbitals often changes a share by 10 to 60% of itself, and typically moves a centre by 0.1 eV, or by 0.3 for an early metal's d and 0.7 for a metal's p."}, "notes": ["Our DFT code projects the states on free atoms' orbitals, made orthogonal by Löwdin's method, and our own script averages over energy, so counts and shares are approximate.", "A shell's centre is the mean energy of the middle 80% of its filled states, over all its element's atoms, and its marks are the means around their 10% and 90% points. Its count includes its share of the bonds, so a formally empty shell has one too.", "Energies are from the valence-band top, and states are counted down to −17 eV. A shell may have gaps between its marks, so its centre is a mean and needn't be a level. Weight in a distant band can pull a mark far out, and the centre too.", "The shares of the highest filled and the lowest empty state are means over any states that are degenerate with them. Those within 0.3 eV can differ, since a flatter band nearby can outweigh that state.", "The values leave out spin–orbit coupling.", "The remaining notes are on the crystal's structure and ground state.", "Nearly all the compounds of Fr from which the hull is built are copies of like elements' compounds, so a missing competing phase is likelier than usual.", "The ground state's two gaps alone don't show whether spin–orbit coupling has inverted the bands."], "caution": "Some of these results are doubtful; see the notes after them.", "structure": {"cell": {"a": 5.291, "c": 14.299}, "sites": [["Fr", "4f", "1/3", "2/3", 0.601], ["Na", "2b", 0, 0, 0.25], ["As", "2c", "1/3", "2/3", 0.25]], "relaxed_in": "r²SCAN+rVV10", "starting_structure": "a guess, made by putting other elements into another crystal's structure, with its cell estimated from like compounds, by learned potentials and a fit to DFT's volumes"}, "values": {"filled_shells": {"As 4s": {"electrons_per_atom": 1.8, "centre_eV": -8.58, "lower_mark_eV": -9.6, "upper_mark_eV": -7.8}, "As 4p": {"electrons_per_atom": 4.7, "centre_eV": -0.4, "lower_mark_eV": -1.0, "upper_mark_eV": -0.1}}, "shares_within_0.3_eV_of_the_valence_band_top_percent": {"As 4p": 87, "the rest": 13}, "shares_within_0.3_eV_of_the_conduction_band_bottom_percent": {"As 4p": 13, "As 4s": 13, "the rest": 73}, "shares_of_the_highest_filled_state_percent": {"As 4p": 91, "the rest": 9}, "shares_of_the_lowest_empty_state_percent": {"As 4s": 16, "the rest": 84}}, "ground_state": {"method": "r²SCAN+rVV10", "program": "our DFT code", "energy_above_hull_meV_per_atom": 3, "magnetic_order": "none"}, "notes_on_the_results": {"notes": ["At the conduction-band bottom the band is so light that few k-points lie near it, so the shares within 0.3 eV of it may be off by 10 points.", "The rest of the states lies in shells that aren't named, such as most elements' outer s, or in no orbital, as between the atoms. At the conduction-band bottom it is so large that the named shells are a poor description. Most metals' empty p shells aren't projected on, so their neighbours' counts and shares take in part of that weight.", "The remaining notes are on the crystal's structure and ground state.", "In r²SCAN+rVV10, a gap as narrow as this crystal's is often half the real one, or less."]}, "run_times": {"this_property": ["Our DFT code, r²SCAN+rVV10 single point with density of states (8 atoms, 147 k-points, 576-point k-mesh for the density of states): 22 s on 16 vCPUs (Intel Xeon)."]}}